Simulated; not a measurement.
{"formula": "BaCaTa2O7", "space_group": "Immm", "property": "orbital make-up of the electronic states", "method": {"name": "r²SCAN, with Löwdin's projections of the states", "program": "our DFT code", "known_error": "In our tests on 61 crystals, our DFT code and VASP agreed within 0.05 eV on a centre and 1 point on a share nine times in ten, but another choice of orbitals often changes a share by 10 to 60% of itself, and typically moves a centre by 0.1 eV, or by 0.3 for an early metal's d and 0.7 for a metal's p."}, "notes": ["Our DFT code projects the states on free atoms' orbitals, made orthogonal by Löwdin's method, and our own script averages over energy, so counts and shares are approximate.", "A shell's centre is the mean energy of the middle 80% of its filled states, over all its element's atoms, and its marks are the means around their 10% and 90% points. Its count includes its share of the bonds, so a formally empty shell has one too.", "What a shell has below the lowest energy that is counted, as in the 2s bands of N, O and F, is left out, so its count can be short.", "Energies are from the valence-band top, and states are counted down to −12 eV, or −17 for Ba 5p. A shell may have gaps between its marks, so its centre is a mean and needn't be a level. Weight in a distant band can pull a mark far out, and the centre too.", "The shares of the highest filled and the lowest empty state are means over any states that are degenerate with them. Those within 0.3 eV can differ, since a flatter band nearby can outweigh that state.", "The rest of the states lies in shells that aren't named, such as most elements' outer s, or in no orbital, as between the atoms. Most metals' empty p shells aren't projected on, so their neighbours' counts and shares take in part of that weight.", "The empty d shells of Ba and Ca are projected on for the shares, and not for the counts.", "The d shells of Ba and Ca are wide enough to take in part of the neighbours' states, so their weight in the filled states can be too high.", "These states are calculated without spin–orbit coupling, which would split Ba 5p and Ta 5d.", "The remaining notes are on the crystal's structure and ground state.", "The gap in r²SCAN is typically 20 to 30% too narrow, by our tests."], "structure": {"cell": {"a": 3.967, "b": 7.741, "c": 20.136}, "sites": [["Ba", "4i", 0, 0, 0.2404], ["Ca", "2a", 0, 0, 0], ["Ca", "2d", 0.5, 0, 0.5], ["Ta", "8l", 0, 0.2514, 0.3998], ["O", "4h", 0, 0.1864, 0.5], ["O", "4i", 0, 0, 0.3824], ["O", "4j", 0.5, 0, 0.0709], ["O", "8l", 0, 0.2441, 0.087], ["O", "8l", 0, 0.3029, 0.3094]], "relaxed_in": "r²SCAN", "starting_structure": "a guess, made by putting other elements into another crystal's structure, and relaxing or resizing it with learned potentials"}, "values": {"filled_shells": {"Ba 5p": {"electrons_per_atom": 5.9, "centre_eV": -10.31, "lower_mark_eV": -10.6, "upper_mark_eV": -9.2}, "Ta 5d": {"electrons_per_atom": 2.4, "centre_eV": -3.74, "lower_mark_eV": -5.2, "upper_mark_eV": -2.0}, "O 2p": {"electrons_per_atom": 5.0, "centre_eV": -2.28, "lower_mark_eV": -4.6, "upper_mark_eV": -0.6}}, "shares_within_0.3_eV_of_the_valence_band_top_percent": {"O 2p": 97, "Ca 3d": 1, "the rest": 1}, "shares_within_0.3_eV_of_the_conduction_band_bottom_percent": {"Ta 5d": 93, "O 2p": 4, "Ca 3d": 2, "the rest": 1}, "shares_of_the_highest_filled_state_percent": {"O 2p": 98, "the rest": 1}, "shares_of_the_lowest_empty_state_percent": {"Ta 5d": 93, "Ca 3d": 4, "O 2p": 2}}, "ground_state": {"method": "r²SCAN", "program": "our DFT code", "energy_above_hull_meV_per_atom": 0, "magnetic_order": "none"}, "notes_on_the_results": {"notes": ["The highest energy at which Ba 5p holds most of the states is −10.00 eV, and the next band begins 4.30 eV above that."]}, "run_times": {"this_property": ["Our DFT code, r²SCAN single point with density of states, 2 runs (22 atoms, 7×7×7 k-mesh, 14×14×14 k-mesh for the density of states): 84 to 86 s each on 16 vCPUs (AMD EPYC).", "Of these, the runs added for the analysis of the shells (methods run: r²SCAN) used 23 vCPU-minutes.", "Of these, the runs added for the analysis of the band edges (methods run: r²SCAN) used 22 vCPU-minutes.", "A calculation may also rest on runs that weren't added for it."]}}